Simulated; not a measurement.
{"material": "P2₁3 FeSi(100) on P-3m1 Er₂O₂Se(0001)", "family": "junctions of semiconductors and insulators", "design": {"substrate": "Er2O2Se", "film": "FeSi", "fit": 1}, "method": "One abrupt interface between two stoichiometric slabs in vacuum, at 0 K, with the film strained to the substrate. Indices are on the axes of each space group's standard setting. Each crystal was relaxed beforehand in r²SCAN+rVV10 in VASP. The learned potential PET-MAD ranked its faces and endings, and with D3 chose the arrangement, and but for magnetic metals and some other magnets set the film's thinning and inner displacements and each slab's far face, which DFT holds as they are. r²SCAN+rVV10 in our DFT code (PAW, 480 eV, dipole correction) relaxed up to 6 Å on each side of the interface, and the same atoms of each slab alone, for up to three pairs of endings. The values are those of the pair with the highest work of separation less the cost of its two cuts, which is the potential's less what the bare slabs gain in DFT. Band edges are those of the unstrained bulk crystals in HSE06, plus any spin–orbit shift from r²SCAN in VASP, lined up by the atoms' potentials in each slab's middle, and followed to the interface along any field there.", "check_against_measurements": {"summary": "The valence offsets were compared with published measurements on 103 pairs, whatever face was measured, and the conduction offsets on 40, many of them derived from measured gaps. They were 0.91 and 0.93 eV off (root mean square). Half of the valence offsets were within 0.38 eV, but 19 missed by over 1 eV, and the worst by 3.9 eV. Sorted afterwards, those with a face that is said to be made neutral by a partly filled plane, or with a warning of a field, did no better than predicting no change, and those with a gap of over 6 eV were about 1.2 eV off. The work and the dipole are unchecked. About a fifth of the library was added after this comparison: most of its magnets, ordered alloys and semimetals, every crystal of over 24 atoms, and those with Pr, Nd or a noble gas.", "properties": {"valence offset": {"bar": "missed, with a mean error in a change of 0.92 eV, against a bar of 0.35 and 1.76 for predicting no change", "least_change_taken_as_resolved": "0.95 eV"}, "conduction offset": {"bar": "missed, with a mean error in a change of 0.70 eV, against a bar of 0.35 and 1.42 for predicting no change", "least_change_taken_as_resolved": "0.95 eV"}}}, "known_limit": "Where our DFT code holds a lanthanide's 4f shell in the core, it uses pslibrary's PAW files with an added f projector. That projector was set by agreement with VASP, so a repeat in VASP isn't wholly independent.", "warnings": ["FeSi is taken to have no magnetic order, and so has no spin here, whether or not r²SCAN would give it a moment.", "The 4f electrons of Er are held in the core, as for a trivalent atom, by pslibrary's PAW files with an added f projector that was set by agreement with VASP.", "Nothing tests how far the two crystals would react in time, or whether this interface could be grown. Other faces, endings or oxygen contents can give very different values."], "caution": "Some of these results are doubtful; see the notes after them.", "substrate": {"formula": "Er2O2Se", "space_group": "P-3m1", "lattice_lengths_A": [3.767, 3.767, 6.712], "face": "(0001)", "cells_in_the_ending": 1, "outer_planes_before_relaxing": "O, Er at 0.6 Å, Se at 2.5 Å", "on_the_relaxed_bare_face": "each element's outermost atom lies at a depth of 0.0 Å for O, 0.6 Å for Er and 2.5 Å for Se", "hse06_gap_eV": 2.97, "r2scan_rvv10_gap_without_spin_orbit_coupling_eV": 2.5, "spin_orbit_coupling_included": true, "bare_ionisation_energy_eV": 4.83, "bare_electron_affinity_eV": 1.86}, "film": {"formula": "FeSi", "space_group": "P2_13", "lattice_lengths_A": [4.399, 4.399, 4.399], "face": "(100)", "cells_in_the_ending": 1, "outer_planes_before_relaxing": "FeSi, FeSi at 0.9 Å, FeSi at 2.2 Å", "on_the_relaxed_bare_face": "each element's outermost atom lies at a depth of 0.0 Å for Si and 0.0 Å for Fe", "note": "The lattice lengths are the unstrained crystal's, and the bare levels the strained film's.", "hse06_gap_eV": 1.46, "r2scan_rvv10_gap_without_spin_orbit_coupling_eV": 0.33, "spin_orbit_coupling_included": false, "bare_ionisation_energy_eV": 5.38, "bare_electron_affinity_eV": 3.92}, "fit": "3 cells of FeSi(100) on 5 of Er₂O₂Se(0001), with [011] along [1-100], in 61.5 Å² and 207 atoms; the film is strained by +4.9% and +0.9% in the plane and −1.8% along its normal", "values": {"valence_offset_eV": 0.62, "conduction_offset_eV": -0.9, "work_of_separation_J_per_m2": 1.63, "shortest_distance_across_A": 1.81, "interface_dipole_eV": 1.17, "alignment": "straddling (type I), with the lower conduction edge in FeSi and the higher valence edge in FeSi"}, "standard_errors": {}, "definitions": {"valence_offset_eV": "The film's valence edge less the substrate's.", "conduction_offset_eV": "The film's conduction edge less the substrate's.", "work_of_separation_J_per_m2": "The energy to part the interface into two relaxed slabs, with the film still strained.", "shortest_distance_across_A": "The shortest distance between an atom of the substrate and one of the film.", "interface_dipole_eV": "How far joining raises the film's levels against the substrate's, from where a common vacuum level puts them."}, "search": ["the learned potential PET-MAD, with D3's dispersion, relaxed 32 placings, and has a work of separation of 1.70 J/m² for this one", "Er₂O₂Se ends, before relaxing and in one cell of its face, in O, Er at 0.6 Å, Se at 2.5 Å", "FeSi ends, before relaxing and in one cell of its face, in FeSi, FeSi at 0.9 Å, FeSi at 2.2 Å", "FeSi is chiral, and the search may have laid it in either hand", "the potential has no spin, and was given Y in place of Er"], "other_endings": [], "bonding": "shortest distance across 1.81 Å (Si–O, the film's atom first); contacts within 1.17 times their covalent radii and 0.7 Å of both atoms' shortest: Si–O 3.3 per nm² at 1.81–1.86 Å, Fe–O 3.3 per nm² at 1.96–2.03 Å, Fe–Er 6.5 per nm² at 2.70–3.43 Å, Si–Er 6.5 per nm² at 3.07–3.24 Å", "structure": {"cell_A": [[0.0, 6.525, 0.0], [-9.418, -3.262, 0.0], [0.0, 0.0, 56.0]], "symbols": "O Er Se Er O O Er Se Er O O Er Se Er O O Er Se Er O O Er Se Er O O Er Se Er O O Er Se Er O O Er Se Er O O Er Se Er O O Er Se Er O O Er Se Er O O Er Se Er O O Er Se Er O O Er Se Er O O Er Se Er O Fe Si Si Fe Fe Si Si Fe Fe Si Si Fe Fe Si Si Fe Fe Si Si Fe Fe Si Si Fe Fe Si Si Fe Fe Si Si Fe Fe Si Si Fe Fe Si Si Fe Fe Si Si Fe Fe Si Si Fe Fe Si Si Fe Fe Si Si Fe Fe Si Si Fe Fe Si Si Fe Fe Si Si Fe Fe Si Si Fe Fe Si Si Fe Fe Si Si Fe Fe Si Si Fe Fe Si Si Fe Fe Si Si Fe Fe Si Si Fe Fe Si Si Fe Fe Si Si Fe Fe Si Si Fe Fe Si Si Fe Fe Si Si Fe Fe Si Si Fe Fe Si Si Fe Fe Si Si Fe Fe Si Si Fe", "substrate_atoms": 75, "positions_from_the_learned_potential_A": [[-7.53, 2.17, 6.6], [-5.65, 1.09, 7.18], [-7.53, 0.0, 9.19], [-7.54, 2.17, 11.19], [-5.65, 1.09, 11.78], [-7.53, 2.17, 13.47], [-5.65, 1.09, 14.02], [-7.53, -0.0, 15.98], [-7.53, 2.17, 17.94], [-5.65, 1.09, 18.49], [-7.53, 2.17, 20.18], [-5.66, 1.1, 20.76], [-7.56, 0.05, 22.86], [-7.49, 2.16, 25.01], [-5.58, 1.08, 25.25], [-3.77, 2.17, 6.6], [-1.88, 1.09, 7.18], [-3.77, 0.0, 9.19], [-3.77, 2.17, 11.19], [-1.88, 1.09, 11.78], [-3.77, 2.17, 13.47], [-1.88, 1.09, 14.02], [-3.77, -0.0, 15.98], [-3.77, 2.17, 17.94], [-1.88, 1.09, 18.49], [-3.77, 2.17, 20.18], [-1.89, 1.07, 20.74], [-3.83, 0.01, 22.71], [-3.8, 2.26, 24.69], [-2.05, 0.98, 25.3], [-5.65, -1.09, 6.6], [-3.77, 4.35, 7.18], [-5.65, 3.26, 9.19], [-5.65, -1.09, 11.19], [-3.77, 4.35, 11.78], [-5.65, -1.09, 13.47], [-3.77, 4.35, 14.02], [-5.65, 3.26, 15.98], [-5.65, -1.09, 17.94], [-3.77, 4.35, 18.49], [-5.65, -1.09, 20.18], [-3.77, 4.35, 20.75], [-5.68, 3.31, 22.82], [-5.58, -1.1, 24.93], [-3.51, 4.39, 25.28], [-9.42, -1.09, 6.6], [-7.54, -2.18, 7.18], [-0.0, 0.0, 9.19], [-0.0, 2.17, 11.19], [-7.53, -2.17, 11.78], [-0.0, 2.17, 13.47], [-7.53, -2.17, 14.02], [0.0, 0.0, 15.98], [-0.0, 2.17, 17.94], [-7.53, -2.17, 18.49], [-0.0, 2.17, 20.18], [-7.53, -2.16, 20.76], [-9.34, 3.25, 22.74], [-0.09, 2.07, 24.74], [-7.62, -2.15, 25.14], [-1.88, 5.44, 6.6], [-0.0, 4.35, 7.18], [-1.88, 3.26, 9.19], [-1.89, 5.44, 11.19], [-0.0, 4.35, 11.78], [-1.88, 5.44, 13.47], [-0.0, 4.35, 14.02], [-1.88, 3.26, 15.98], [-1.88, 5.44, 17.94], [-0.0, 4.35, 18.49], [-1.88, 5.44, 20.18], [-9.41, 1.08, 20.75], [-1.86, 3.2, 22.7], [-1.88, 5.45, 24.41], [-0.16, 4.27, 25.56], [-1.22, 1.98, 49.38], [-3.35, 3.04, 49.4], [-2.84, 0.38, 48.78], [-1.83, 4.62, 48.58], [-1.0, 0.4, 47.35], [-1.84, 2.67, 47.32], [-8.68, -1.2, 46.51], [-3.4, 1.19, 46.42], [-1.12, 2.06, 45.25], [-3.41, 3.1, 45.16], [-2.85, 0.42, 44.37], [-1.85, 4.56, 44.27], [-1.0, 0.43, 43.09], [-1.84, 2.65, 43.01], [-8.68, -1.19, 42.21], [-3.4, 1.19, 42.11], [-1.11, 2.06, 40.94], [-3.41, 3.11, 40.85], [-2.85, 0.42, 40.05], [-1.85, 4.56, 39.96], [-1.0, 0.43, 38.78], [-1.84, 2.65, 38.69], [-8.68, -1.19, 37.89], [-3.4, 1.19, 37.8], [-1.11, 2.06, 36.62], [-3.41, 3.11, 36.54], [-2.85, 0.42, 35.74], [-1.85, 4.56, 35.64], [-1.0, 0.43, 34.46], [-1.84, 2.65, 34.38], [-8.68, -1.19, 33.58], [-3.4, 1.19, 33.48], [-1.11, 2.06, 32.3], [-3.41, 3.11, 32.22], [-2.84, 0.42, 31.42], [-1.85, 4.57, 31.31], [-0.98, 0.43, 30.15], [-1.83, 2.66, 30.06], [-8.66, -1.22, 29.27], [-3.35, 1.16, 29.21], [-1.11, 2.07, 28.02], [-3.4, 3.04, 27.85], [-2.64, 0.45, 27.01], [-1.95, 4.61, 27.02], [-7.5, 1.98, 49.38], [-0.21, 6.3, 49.4], [-9.12, 0.38, 48.78], [-8.11, -1.91, 48.58], [-7.27, 0.4, 47.35], [-8.12, 2.67, 47.32], [-5.54, 2.06, 46.51], [-0.26, 4.45, 46.42], [-7.4, 2.06, 45.25], [-0.27, 6.36, 45.16], [-9.13, 0.42, 44.37], [-8.13, -1.97, 44.27], [-7.27, 0.43, 43.09], [-8.12, 2.65, 43.01], [-5.54, 2.07, 42.21], [-0.26, 4.46, 42.11], [-7.39, 2.06, 40.94], [-0.27, 6.37, 40.85], [-9.13, 0.42, 40.05], [-8.13, -1.97, 39.96], [-7.27, 0.43, 38.78], [-8.12, 2.65, 38.69], [-5.54, 2.07, 37.89], [-0.26, 4.46, 37.8], [-7.39, 2.06, 36.62], [-0.27, 6.37, 36.54], [-9.13, 0.42, 35.74], [-8.13, -1.97, 35.64], [-7.27, 0.43, 34.46], [-8.12, 2.65, 34.38], [-5.54, 2.07, 33.58], [-0.26, 4.46, 33.48], [-7.39, 2.06, 32.3], [-0.27, 6.37, 32.22], [-9.14, 0.43, 31.42], [-8.13, -1.96, 31.35], [-7.29, 0.43, 30.16], [-8.13, 2.65, 30.08], [-5.54, 1.99, 29.28], [-0.28, 4.48, 29.13], [-7.47, 2.04, 28.02], [-0.23, 6.44, 27.82], [-8.97, 0.37, 27.16], [-7.91, -1.87, 27.07], [-4.36, -1.28, 49.38], [-6.49, -0.22, 49.4], [-5.98, 3.65, 48.78], [-4.97, 1.36, 48.58], [-4.13, 3.67, 47.35], [-4.98, -0.6, 47.32], [-2.4, 5.32, 46.51], [-6.54, -2.07, 46.42], [-4.26, -1.2, 45.25], [-6.55, -0.16, 45.16], [-5.99, 3.68, 44.37], [-4.99, 1.29, 44.27], [-4.14, 3.69, 43.09], [-4.98, -0.62, 43.01], [-2.4, 5.33, 42.21], [-6.54, -2.07, 42.11], [-4.25, -1.2, 40.94], [-6.55, -0.16, 40.85], [-5.99, 3.68, 40.05], [-4.99, 1.29, 39.96], [-4.14, 3.69, 38.78], [-4.98, -0.62, 38.69], [-2.4, 5.33, 37.89], [-6.54, -2.07, 37.8], [-4.25, -1.2, 36.62], [-6.55, -0.16, 36.54], [-5.99, 3.68, 35.74], [-4.99, 1.29, 35.64], [-4.14, 3.69, 34.46], [-4.98, -0.62, 34.38], [-2.4, 5.33, 33.58], [-6.54, -2.07, 33.48], [-4.25, -1.2, 32.3], [-6.55, -0.16, 32.22], [-5.98, 3.67, 31.44], [-4.98, 1.29, 31.34], [-4.13, 3.68, 30.15], [-4.95, -0.61, 30.08], [-2.4, 5.35, 29.22], [-6.52, -2.07, 29.27], [-4.32, -1.19, 28.02], [-6.55, -0.15, 27.86], [-5.79, 3.55, 27.34], [-4.9, 1.36, 27.14]], "relaxed_positions_A": [[-7.53, 2.17, 6.6], [-5.65, 1.09, 7.18], [-7.53, 0.0, 9.19], [-7.54, 2.17, 11.19], [-5.65, 1.09, 11.78], [-7.53, 2.17, 13.47], [-5.65, 1.09, 14.02], [-7.53, 0.0, 15.98], [-7.53, 2.17, 17.94], [-5.65, 1.09, 18.49], [-7.53, 2.17, 20.18], [-5.66, 1.09, 20.75], [-7.56, 0.04, 22.77], [-7.47, 2.19, 24.89], [-5.59, 1.08, 25.11], [-3.77, 2.17, 6.6], [-1.88, 1.09, 7.18], [-3.77, 0.0, 9.19], [-3.77, 2.17, 11.19], [-1.88, 1.09, 11.78], [-3.77, 2.17, 13.47], [-1.88, 1.09, 14.02], [-3.77, 0.0, 15.98], [-3.77, 2.17, 17.94], [-1.88, 1.09, 18.49], [-3.77, 2.17, 20.18], [-1.89, 1.07, 20.72], [-3.81, 0.01, 22.65], [-3.8, 2.25, 24.61], [-2.04, 0.97, 25.19], [-5.65, -1.09, 6.6], [-3.77, 4.35, 7.18], [-5.65, 3.26, 9.19], [-5.65, -1.09, 11.19], [-3.77, 4.35, 11.78], [-5.65, -1.09, 13.47], [-3.77, 4.35, 14.02], [-5.65, 3.26, 15.98], [-5.65, -1.09, 17.94], [-3.77, 4.35, 18.49], [-5.65, -1.09, 20.18], [-3.77, 4.35, 20.73], [-5.67, 3.3, 22.73], [-5.61, -1.08, 24.8], [-3.52, 4.38, 25.16], [-9.42, -1.09, 6.6], [-7.54, -2.18, 7.18], [-0.0, 0.0, 9.19], [-0.0, 2.17, 11.19], [-7.53, -2.17, 11.78], [0.0, 2.17, 13.47], [-7.53, -2.17, 14.02], [0.0, 0.0, 15.98], [0.0, 2.17, 17.94], [-7.53, -2.17, 18.49], [0.0, 2.17, 20.18], [-7.53, -2.16, 20.74], [-9.36, 3.24, 22.67], [-0.09, 2.08, 24.63], [-7.64, -2.15, 25.01], [-1.88, 5.44, 6.6], [-0.0, 4.35, 7.18], [-1.88, 3.26, 9.19], [-1.89, 5.44, 11.19], [0.0, 4.35, 11.78], [-1.88, 5.44, 13.47], [0.0, 4.35, 14.02], [-1.88, 3.26, 15.98], [-1.88, 5.44, 17.94], [0.0, 4.35, 18.49], [-1.88, 5.44, 20.18], [-9.41, 1.08, 20.73], [-1.86, 3.21, 22.64], [-1.88, 5.43, 24.35], [-0.13, 4.26, 25.44], [-1.21, 2.0, 49.28], [-3.34, 3.06, 49.31], [-2.84, 0.4, 48.68], [-1.83, 4.63, 48.48], [-0.99, 0.42, 47.25], [-1.84, 2.68, 47.23], [-8.68, -1.19, 46.42], [-3.4, 1.21, 46.32], [-1.11, 2.08, 45.15], [-3.4, 3.12, 45.06], [-2.84, 0.43, 44.28], [-1.84, 4.57, 44.18], [-0.99, 0.45, 43.0], [-1.84, 2.66, 42.92], [-8.67, -1.18, 42.12], [-3.4, 1.21, 42.02], [-1.11, 2.08, 40.84], [-3.41, 3.12, 40.76], [-2.84, 0.43, 39.96], [-1.84, 4.57, 39.86], [-0.99, 0.45, 38.68], [-1.84, 2.66, 38.6], [-8.67, -1.18, 37.8], [-3.4, 1.21, 37.7], [-1.11, 2.08, 36.52], [-3.41, 3.12, 36.44], [-2.84, 0.43, 35.64], [-1.84, 4.57, 35.54], [-0.99, 0.45, 34.36], [-1.84, 2.66, 34.28], [-8.67, -1.18, 33.48], [-3.4, 1.21, 33.38], [-1.11, 2.08, 32.21], [-3.41, 3.12, 32.12], [-2.82, 0.43, 31.32], [-1.84, 4.58, 31.22], [-0.96, 0.44, 30.05], [-1.83, 2.67, 29.95], [-8.67, -1.2, 29.16], [-3.37, 1.15, 29.1], [-1.12, 2.09, 27.91], [-3.41, 3.0, 27.74], [-2.65, 0.47, 26.88], [-2.01, 4.6, 26.92], [-7.49, 2.0, 49.28], [-0.2, 6.32, 49.31], [-9.12, 0.4, 48.68], [-8.1, -1.89, 48.48], [-7.27, 0.42, 47.25], [-8.12, 2.68, 47.23], [-5.54, 2.08, 46.42], [-0.26, 4.47, 46.32], [-7.39, 2.08, 45.15], [-0.26, 6.38, 45.06], [-9.12, 0.43, 44.28], [-8.12, -1.95, 44.18], [-7.27, 0.45, 43.0], [-8.12, 2.66, 42.92], [-5.53, 2.09, 42.12], [-0.26, 4.47, 42.02], [-7.39, 2.08, 40.84], [-0.27, 6.39, 40.76], [-9.12, 0.43, 39.96], [-8.12, -1.95, 39.86], [-7.27, 0.45, 38.68], [-8.12, 2.66, 38.6], [-5.53, 2.09, 37.8], [-0.26, 4.47, 37.7], [-7.39, 2.08, 36.52], [-0.27, 6.39, 36.44], [-9.12, 0.43, 35.64], [-8.12, -1.95, 35.54], [-7.27, 0.45, 34.36], [-8.12, 2.66, 34.28], [-5.53, 2.09, 33.48], [-0.26, 4.47, 33.38], [-7.39, 2.08, 32.21], [-0.27, 6.39, 32.12], [-9.14, 0.44, 31.3], [-8.12, -1.94, 31.25], [-7.28, 0.44, 30.05], [-8.12, 2.66, 29.96], [-5.55, 2.03, 29.18], [-0.29, 4.5, 29.02], [-7.46, 2.04, 27.89], [-0.25, 6.46, 27.74], [-8.96, 0.39, 27.04], [-7.9, -1.88, 26.94], [-4.35, -1.26, 49.28], [-6.48, -0.21, 49.31], [-5.98, 3.66, 48.68], [-4.97, 1.37, 48.48], [-4.13, 3.68, 47.25], [-4.98, -0.58, 47.23], [-2.4, 5.34, 46.42], [-6.54, -2.06, 46.32], [-4.25, -1.18, 45.15], [-6.54, -0.14, 45.06], [-5.98, 3.7, 44.28], [-4.98, 1.31, 44.18], [-4.13, 3.71, 43.0], [-4.98, -0.6, 42.92], [-2.4, 5.35, 42.12], [-6.54, -2.05, 42.02], [-4.25, -1.18, 40.84], [-6.55, -0.14, 40.76], [-5.98, 3.7, 39.96], [-4.98, 1.31, 39.86], [-4.13, 3.71, 38.68], [-4.98, -0.6, 38.6], [-2.4, 5.35, 37.8], [-6.54, -2.05, 37.7], [-4.25, -1.18, 36.52], [-6.55, -0.14, 36.44], [-5.98, 3.7, 35.64], [-4.98, 1.31, 35.54], [-4.13, 3.71, 34.36], [-4.98, -0.6, 34.28], [-2.4, 5.35, 33.48], [-6.54, -2.05, 33.38], [-4.25, -1.18, 32.21], [-6.55, -0.14, 32.12], [-5.97, 3.7, 31.32], [-4.97, 1.3, 31.24], [-4.11, 3.68, 30.05], [-4.96, -0.6, 29.96], [-2.41, 5.37, 29.14], [-6.53, -2.06, 29.15], [-4.28, -1.18, 27.88], [-6.57, -0.15, 27.75], [-5.8, 3.56, 27.22], [-4.92, 1.34, 27.01]], "largest_force_eV_per_A": 0.039}, "notes_on_the_results": {"warnings": ["Alone, the slab of FeSi has states deep in its gap, as a face that isn't fully reconstructed does. Its bare levels, the dipole and the work may therefore be far from a real surface's, and so may the line-up where the crystals hardly bond.", "The joined cell has next to no gap in r²SCAN, so the offsets depend on how the states there are filled."]}, "run_times": ["structure search with the learned potential PET-MAD and D3 (207 atoms): 192 s on 16 vCPUs (Intel Xeon).", "r²SCAN+rVV10 potentials and edges of a bulk crystal in our DFT code, 2 runs (5 to 8 atoms): 4 to 6 s each on 16 vCPUs (AMD EPYC).", "HSE06 band edges of a bulk crystal in our DFT code (5 atoms): 28 s on 16 vCPUs (AMD EPYC).", "HSE06 band edges of a bulk crystal in our DFT code (8 atoms): 10 s on 16 vCPUs (AMD EPYC).", "r²SCAN+rVV10 relaxation of a slab in our DFT code, 3 runs (75 to 207 atoms): 158 to 2,450 s each on 16 vCPUs (Intel Xeon).", "r²SCAN+rVV10 single point of a slab in our DFT code, 3 runs (75 to 207 atoms): 74 to 531 s each on 16 vCPUs (Intel Xeon)."]}